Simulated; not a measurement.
{"formula": "Cu2BS3", "space_group": "Cc", "property": "plasma frequency and Fermi velocity", "method": {"name": "r²SCAN", "program": "The DFT code and BoltzTraP2 26.3.1", "known_error": "In our tests on 28 metals, its plasma frequencies missed the measured ones by 13% in the median and were mostly too high, most of all in the magnets Fe and FeSn, at 1.7 and 2.6 times the measured."}, "notes": ["BoltzTraP2 interpolated the bands from 884 irreducible k-points. The sums over the Fermi surface are at 300 K, without spin–orbit coupling. The plasma frequency is Drude's, unscreened. All electrons are taken to have one mean free path λ, which isn't calculated. Correlations that make electrons heavier are left out."], "structure": {"cell": {"a": 6.035, "b": 10.742, "c": 5.873, "beta": 107.24}, "sites": [["Cu", "4a", 0, 0.0911, 0], ["Cu", "4a", -0.0001, 0.2518, 0.5003], ["B", "4a", 0.0122, 0.4249, 0.0125], ["S", "4a", 0.3428, 0.4193, 0.1058], ["S", "4a", 0.3894, 0.2235, 0.6057], ["S", "4a", 0.3974, 0.0683, 0.1546]], "relaxed_in": "r²SCAN", "starting_structure": "a guess, made by putting other elements into another crystal's structure, and relaxing or resizing it with learned potentials"}, "values": {"plasma_frequency_eV": 2.23, "rms_fermi_velocity_1e5_m_per_s": 2.28, "resistivity_times_mean_free_path_1e-16_ohm_m2": 25.2, "lowest_plasma_frequency_eV": 1.87, "highest_plasma_frequency_eV": 2.5, "resistivity_times_mean_free_path_along_best_axis_1e-16_ohm_m2": 19.9, "resistivity_times_mean_free_path_along_worst_axis_1e-16_ohm_m2": 37.5}, "ground_state": {"method": "r²SCAN", "program": "dft", "energy_above_hull_meV_per_atom": 2, "magnetic_order": "none"}, "notes_on_the_results": {"notes": ["The plasma frequency is 2.50 eV at 18° from the normal to the ab plane, 2.28 at 18° from a and 1.87 along b, with a root mean square of 2.23. On their own k-mesh, these sums have 0.56 states per eV and atom at the Fermi level.", "The resistivity times λ is 19.9 × 10⁻¹⁶ Ω m² at 2° from the normal to the ab plane, 23.6 at 2° from a and 37.5 along b, with a harmonic mean of 25.2.", "The remaining notes are on the crystal's structure and ground state.", "An estimate puts this formula's other structure higher. It rests on a stored DFT result in the DFT code's r²SCAN+rVV10, shifted by a fit to the scale of the DFT code's r²SCAN. Only the shift depends on a structure that a learned potential relaxed."]}, "run_times": {"this_property": ["r²SCAN single point with band energies, 5 runs (12 atoms, 270 k-points): from 21 s (bands at 130 k-points) to 52 s (bands at 884 k-points) on 16 vCPUs (AMD EPYC), summing to 2.6 min.", "BoltzTraP2, band interpolation and Boltzmann transport, 3 runs (12 atoms): from 3 s (4 bands, 130 irreducible k-points) to 7 s (5 bands, 884 irreducible k-points) on 4 vCPUs (AMD EPYC), summing to 13 s.", "Together these used 43 vCPU-minutes."]}}